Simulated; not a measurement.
{"property": "nucleation of a metal on a surface: a small cluster, flat against heaped", "metal": "W", "atoms": 2, "substrate": "bare tetragonal W₂N(001), of the β-Mo₂N type", "series": ["W clusters on bare tetragonal W₂N(001), of the β-Mo₂N type, by the number of atoms", "Clusters of 2 atoms on bare tetragonal W₂N(001), of the β-Mo₂N type, by the metal", "Clusters of 2 W atoms, by the substrate"], "slab": "The slab was cut from the bulk crystal, with 4 atomic layers. The lowest 2 are held at the bulk's places. Its cell has 96 atoms. This ordered crystal is a model of the cubic phase, whose N atoms are disordered. So a structure in which the slab's atoms have moved far can count some of that gain as binding.", "method": "Plane-wave PAW DFT, with a dipole correction, a 3×3 k-mesh and 0.15 eV of Gaussian smearing, from which the energies are extrapolated to none. PBEsol (cutoff 510 eV) chose the structures. r²SCAN+rVV10 (510 eV) and RPBE (510 eV) relaxed those again wherever they give a value, with no wider search. All are on r²SCAN+rVV10's lattice. In the DFT code each final energy had a search for lower electronic states with collinear spins, which doesn't try every magnetic order. There is no spin–orbit, zero-point or thermal term, and no vibrations were calculated. The free atom is in each method's lowest state, which needn't be the real atom's.", "search": "The learned potentials PET-MAD-S v1.6.0 and PET-OMat-S v1.0.0 (with D3) and a third one relaxed 350 random, grown and altered starts, and any that split or came within 4.3 Å of its periodic image was dropped. PBEsol at 450 eV on a 2×2 k-mesh shifted off Γ began to relax 11 of their low structures, and went on with 5, of which 3 had the full settings. A potential also chose some of the relaxations' steps, but every structure here ends on DFT's own forces (at most 0.06 eV/Å, or 0.08 in the other relaxed methods).", "definitions": "A cluster is heaped if an atom sits on top of others, or stands over 1.2 Å above one and clearly further from the slab, so an upright one counts. Any other is called flat, and can be tilted, puckered or even three-dimensional. Either may be a saddle. One under which a bond of the slab has parted counts apart, as reacted. Reactions, alloying and defects weren't searched for. But for their difference, the energies are of the lower of flat and heaped, and a positive binding is a gain.", "known_errors": "This method missed our own marks against measurements. In r²SCAN+rVV10, dimers' binding on metals had a median error of 47% (0.09 eV; always guessing the measured median gives 34%), too strong in 6 of 14, with the right sign in 10 of 11 changes over 0.1 eV. Lone atoms' binding, nearly all on metals, had a median error of 26% (0.53 eV; always guessing the measured median gives 15%), too strong in 21 of 26, with the right sign in 48 of 62 changes over 0.1 eV. Whether the flat cluster of six is the lower gave the observed wetting in 50 of 59 pairs, and wrongly said 'wets' in 9 and 'does not wet' in 0, while guessing that metals alone are wetted gets 50. No nitride, silica or passivated face was among these. A search of twice the effort from another seed, on 25 random pairs of this sort, ended over 0.1 eV lower for 8 of 129 structures and as much higher for 1 (by at most 1.2 eV, or 11% of that one's binding against free atoms). It found 6 forms that the first hadn't, and missed 3. With a denser mesh (and a metal one layer thicker) or a wider sheet, the binding per atom of 12 clusters of four against free atoms moved by at most 0.09 eV (2%). Heaped less flat moved by at most 0.11 eV (10% of its mean size), but for one case whose new search missed the lowest heap, by 2.0 eV.", "doubts": ["Some of these results are doubtful; see the notes after them."], "energies_eV": {"binding per atom, against lone adatoms": {"PBEsol": 0.26, "r²SCAN+rVV10": 0.33, "RPBE": 0.18}, "binding of the last atom, against a lone adatom": {"PBEsol": 0.52, "r²SCAN+rVV10": 0.66, "RPBE": 0.36}, "energy per atom over the bulk metal": {"PBEsol": 2.23, "r²SCAN+rVV10": 2.22, "RPBE": 2.31}, "binding per atom, against free atoms": {"PBEsol": 6.92, "r²SCAN+rVV10": 6.13, "RPBE": 5.34}}, "agreement_on_the_sign": {"binding per atom, against lone adatoms": "all 3 methods agree"}, "forms_not_found": {"heaped": "The potentials' search gave no heaped structure, so DFT tried none."}, "reacted_over_the_lowest_intact_in_PBEsol_eV": -2.66, "structures_in_PBEsol": {"surface_cell_ang": [[12.1, 0.0], [0.0, 12.1]], "flat": {"shape": "a line", "raised_atoms": 0, "distances_between_neighbours_ang": [2.53], "each_atom's_nearest_in_the_slab_ang": ["N 1.97", "W 2.52, W 2.61, W 2.63, W 2.70"], "heights_over_the_clean_slab's_highest_atom_but_H_ang": [1.41, 1.15], "largest_move_of_a_slab_atom_but_H_ang": 0.49, "bader_charge_e": 0.05, "atoms'_Hirshfeld_moments_muB": [0.3, 0.3], "moment_of_the_cell_muB": 0.6, "work_function_eV": 4.05, "binding_within_the_cluster_lifted_off_and_frozen_eV": 3.74, "binding_of_that_frozen_cluster_to_the_slab_eV": 10.1, "distance_to_its_periodic_image_ang": 9.7, "atoms_from_its_middle_ang": ["W 1.23 -0.24 0.13", "W -1.23 0.24 -0.13"], "nearest_slab_atoms_ang": ["N 1.76 0.49 -1.62", "W -0.06 -1.74 -1.41", "W 0.14 1.82 -1.54", "W -2.89 1.73 -1.49", "W 3.03 -1.25 -1.59", "W -2.99 -1.26 -1.54", "W -1.44 0.19 -3.20", "N -1.49 3.36 -1.35", "W 3.28 1.91 -1.50"]}, "reacted": {"shape": "a line", "distances_between_neighbours_ang": [3.24], "each_atom's_nearest_in_the_slab_ang": ["N 1.92", "N 1.92"], "heights_over_the_clean_slab's_highest_atom_but_H_ang": [1.3, 1.3], "slab_bonds_parted": {"N–W": 6}, "largest_move_of_a_slab_atom_but_H_ang": 1.73, "bader_charge_e": 0.61, "atoms'_Hirshfeld_moments_muB": [0.5, 0.5], "moment_of_the_cell_muB": 1.0, "work_function_eV": 4.06, "distance_to_its_periodic_image_ang": 10.1, "atoms_from_its_middle_ang": ["W 1.14 -1.14 0.00", "W -1.14 1.14 0.00"], "nearest_slab_atoms_ang": ["N -3.05 1.30 -0.20", "N 1.31 -3.05 -0.20", "W -0.20 -0.20 -1.81", "W -0.08 2.90 -1.52", "W 2.90 -0.08 -1.52", "W -0.20 -3.26 -1.51", "W -3.26 -0.20 -1.51", "W -3.24 2.74 -1.58", "W 2.74 -3.24 -1.58"]}}, "lone_adatom": {"binding_against_the_free_atom_eV": {"PBEsol": 6.66, "r²SCAN+rVV10": 5.8, "RPBE": 5.16}, "in_PBEsol": {"each_atom's_nearest_in_the_slab_ang": ["W 2.53, W 2.53, W 2.60, W 2.60"], "heights_over_the_clean_slab's_highest_atom_but_H_ang": [1.24], "largest_move_of_a_slab_atom_but_H_ang": 0.12, "bader_charge_e": -0.14, "atoms'_Hirshfeld_moments_muB": [0.0], "moment_of_the_cell_muB": 0.0, "work_function_eV": 3.82}}, "free_atom's_unpaired_electrons": {"PBEsol": 6.0, "r²SCAN+rVV10": 6.0, "RPBE": 6.0}, "bulk_metal_cohesive_energy_eV": {"PBEsol": 9.14, "r²SCAN+rVV10": 8.35, "RPBE": 7.66}, "clean_slab_in_PBEsol": {"work_function_eV": 4.0}, "notes_on_the_results": {"doubts": ["With 1 and 2 W a reacted structure lies lower in PBEsol, so the intact ones that the energies use are only metastable.", "The clean slab is magnetic in r²SCAN+rVV10, which may be an artefact, and the energies there include whatever of that magnetism the metal quenches."]}, "run_times": ["relaxations with a learned potential, and not DFT, 5 runs (97 to 98 atoms): 1 to 21 s each on one shared H100.", "search for a cluster's structures on the learned potential PET-MAD-S v1.6.0, 2 runs (97 to 98 atoms): 519 to 934 s each on 8 vCPUs (AMD EPYC, Intel Xeon).", "search for a cluster's structures on the learned potential PET-OMat-S v1.0.0, 2 runs (97 to 98 atoms): 200 to 304 s each on 8 vCPUs (AMD EPYC, Intel Xeon).", "PBEsol points of a first look at a cluster, in the DFT code, 10 runs (97 to 98 atoms): 94 to 356 s each on 16 vCPUs (AMD EPYC, Intel Xeon).", "PBEsol points of a first look at a cluster (first steps chosen on PET-MAD-S v1.6.0, corrected to them), in the DFT code, 7 runs (97 to 98 atoms): 121 to 203 s each on 16 vCPUs (AMD EPYC).", "PBEsol points of a first look at a cluster (first steps chosen on PET-OMat-S v1.0.0, corrected to them), in the DFT code, 5 runs (97 to 98 atoms): 134 to 157 s each on 16 vCPUs (AMD EPYC).", "PBEsol points that relax a cluster (first steps chosen on PET-OMat-S v1.0.0, corrected to them), in the DFT code, 2 runs (98 atoms): 58 to 204 s each on 16 vCPUs (AMD EPYC).", "PBEsol points that relax a cluster, in the DFT code, 2 runs (98 atoms): 305 to 351 s each on 16 vCPUs (AMD EPYC).", "PBEsol points that relax a cluster, in the DFT code, 2 runs (97 to 98 atoms): 100 to 158 s each on 8 vCPUs (AMD EPYC).", "PBEsol points that relax a cluster, with the search for lower states (first steps chosen on PET-OMat-S v1.0.0, corrected to them), in the DFT code, 4 runs (97 to 98 atoms): 274 to 601 s each on 32 vCPUs (AMD EPYC, Intel Xeon).", "PBEsol points that relax a cluster, with the search for lower states, in the DFT code, 2 runs (97 to 98 atoms): 290 to 491 s each on 32 vCPUs (AMD EPYC).", "r²SCAN+rVV10 points that relax a cluster, with the search for lower states (first steps chosen on PET-OMat-S v1.0.0, corrected to them), in the DFT code, 2 runs (97 to 98 atoms): 1,170 to 8,220 s each on 32 vCPUs (AMD EPYC, Intel Xeon).", "RPBE points that relax a cluster, with the search for lower states (first steps chosen on PET-OMat-S v1.0.0, corrected to them), in the DFT code, 2 runs (97 to 98 atoms): 424 to 1,027 s each on 32 vCPUs (AMD EPYC).", "PBEsol single points of a cluster lifted off its slab, with the search for lower states, in the DFT code (2 atoms): 331 s on 8 vCPUs (Intel Xeon).", "r²SCAN+rVV10 relaxation of a clean slab (96 atoms): 3,989 s on 16 vCPUs (AMD EPYC).", "PBEsol relaxation of a clean slab, 2 runs (96 atoms): 215 to 788 s each on 16 vCPUs (AMD EPYC).", "test of whether clusters break a slab's bonds, on the learned potential PET-MAD-S v1.6.0 (100 atoms): 322 s on 4 vCPUs (AMD EPYC).", "test of whether clusters break a slab's bonds, on the learned potential PET-OMat-S v1.0.0 (100 atoms): 274 s on 4 vCPUs (AMD EPYC).", "drawing of a cluster's random starts, 14 runs (97 to 102 atoms): 1 to 4 s each on 4 vCPUs (AMD EPYC, Intel Xeon).", "PBEsol points that relax a cluster (first steps chosen on PET-OMat-S v1.0.0, corrected to them), in the DFT code, 2 runs (97 atoms): 76 to 250 s each on 8 vCPUs (AMD EPYC).", "PBEsol points that relax a cluster (first steps chosen on PET-MAD-S v1.6.0, corrected to them), in the DFT code (97 atoms): 437 s on 8 vCPUs (Intel Xeon).", "RPBE relaxation of a clean slab, 2 runs (96 atoms): 201 to 962 s each on 16 vCPUs (AMD EPYC).", "PBEsol single point of a clean slab, with the search for lower states, in the DFT code (96 atoms): 452 s on 16 vCPUs (AMD EPYC).", "PBEsol states of a free atom in the DFT code (1 atoms): 14 s on 8 vCPUs (AMD EPYC).", "PBEsol relaxation of a bulk metal in the DFT code (1 atoms): 8 s on 8 vCPUs (AMD EPYC).", "single point of the clean slab, with no result as it ran out of memory: 1,421 s on 16 vCPUs (AMD EPYC).", "r²SCAN+rVV10 single point of a clean slab, with the search for lower states, in the DFT code (96 atoms): 1,662 s on 32 vCPUs (AMD EPYC).", "r²SCAN+rVV10 states of a free atom in the DFT code (1 atoms): 32 s on 8 vCPUs (AMD EPYC).", "r²SCAN+rVV10 relaxation of a bulk metal in the DFT code (1 atoms): 8 s on 8 vCPUs (AMD EPYC).", "RPBE single point of a clean slab, with the search for lower states, in the DFT code (96 atoms): 807 s on 16 vCPUs (AMD EPYC).", "RPBE states of a free atom in the DFT code (1 atoms): 16 s on 8 vCPUs (AMD EPYC).", "RPBE relaxation of a bulk metal in the DFT code (1 atoms): 8 s on 8 vCPUs (AMD EPYC)."]}